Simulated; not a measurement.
{"formula": "La2Ni4AgP3", "space_group": "P-4m2", "property": "Bader charges", "method": {"name": "r²SCAN, with Bader's analysis of the density", "program": "our DFT code", "known_error": "In our tests on over 100 crystals, our DFT code's and VASP's mean charges of an element differed by 0.01 e in the median, and by about 0.3 e at most, in perchlorates, where our DFT code's match a calculation with all the electrons."}, "notes": ["Sites are numbered by element in the order of the structure's list, and are given only where an element's atoms differ by 0.05 e or more.", "A Bader charge is not an oxidation state: in a salt it's usually smaller, and in an alloy it also counts how the atoms share the space.", "Our own script averages the atoms' charges, and gives any maximum of the density on a bond between two like atoms of a non-metal or metalloid to those atoms.", "Electrons between the atoms, as in an electride, count as an atom's unless the density has a maximum there."], "values": {"mean_charges_e": {"La": 1.56, "Ni": -0.08, "Ag": -0.21, "P": -0.87}, "charges_of_unlike_sites_e": {"Ni1": -0.02, "Ni2": -0.02, "Ni3": -0.14, "P1": -0.82, "P2": -0.89}, "mean_basin_volumes_Å3": {"La": 19.5, "Ni": 12.6, "Ag": 16.8, "P": 18.0}}, "structure": {"cell": {"a": 4.103, "c": 9.52}, "sites": [["La", "2g", 0, 0.5, 0.2402], ["Ni", "1a", 0, 0, 0], ["Ni", "1b", 0.5, 0.5, 0], ["Ni", "2g", 0, 0.5, 0.6391], ["Ag", "1c", 0.5, 0.5, 0.5], ["P", "1d", 0, 0, 0.5], ["P", "2g", 0, 0.5, 0.8767]], "relaxed_in": "r²SCAN", "starting_structure": "a guess, made by putting other elements into a known structure and scaling its cell"}, "ground_state": {"method": "r²SCAN", "program": "our DFT code", "energy_above_hull_meV_per_atom": 127, "magnetic_order": "none"}, "run_times": {"this_property": ["Our DFT code, r²SCAN single point with Bader charges (10 atoms, 576 k-points): 94 s on 4 vCPUs (Intel Xeon)."]}}